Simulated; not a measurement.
{"material": "Fm-3m NiO(100) on Pnma SrHfO₃(010)", "family": "junctions of semiconductors and insulators", "design": {"substrate": "SrHfO3", "film": "NiO", "fit": 1}, "method": "One abrupt interface between two stoichiometric slabs in vacuum, at 0 K, with the film strained to the substrate. Indices are on the axes of each space group's standard setting. Each crystal was relaxed beforehand in r²SCAN+rVV10 in VASP. The learned potential PET-MAD ranked its faces and endings, and with D3 chose the arrangement, and but for magnetic metals and some other magnets set the film's thinning and inner displacements and each slab's far face, which DFT holds as they are. r²SCAN+rVV10 in our DFT code (PAW, 480 eV, dipole correction) relaxed up to 6 Å on each side of the interface, and the same atoms of each slab alone, for up to three pairs of endings. The values are those of the pair with the highest work of separation less the cost of its two cuts, which is the potential's less what the bare slabs gain in DFT. Band edges are those of the unstrained bulk crystals in HSE06, plus any spin–orbit shift from r²SCAN in VASP, lined up by the atoms' potentials in each slab's middle, and followed to the interface along any field there.", "check_against_measurements": {"summary": "The valence offsets were compared with published measurements on 103 pairs, whatever face was measured, and the conduction offsets on 40, many of them derived from measured gaps. They were 0.91 and 0.93 eV off (root mean square). Half of the valence offsets were within 0.38 eV, but 19 missed by over 1 eV, and the worst by 3.9 eV. Sorted afterwards, those with a face that is said to be made neutral by a partly filled plane, or with a warning of a field, did no better than predicting no change, and those with a gap of over 6 eV were about 1.2 eV off. The work and the dipole are unchecked. About a fifth of the library was added after this comparison: most of its magnets, ordered alloys and semimetals, every crystal of over 24 atoms, and those with Pr, Nd or a noble gas.", "properties": {"valence offset": {"bar": "missed, with a mean error in a change of 0.92 eV, against a bar of 0.35 and 1.76 for predicting no change", "least_change_taken_as_resolved": "0.95 eV"}, "conduction offset": {"bar": "missed, with a mean error in a change of 0.70 eV, against a bar of 0.35 and 1.42 for predicting no change", "least_change_taken_as_resolved": "0.95 eV"}}}, "known_limit": "Our DFT code often warns that a k-mesh, which is shifted off Γ, lacks the crystal's symmetry. For 107 bulk crystals with that warning, the HSE06 gaps were within 0.1 eV of VASP's. Its effect on the slabs is untested.", "warnings": ["HSE06 can miss a magnet's gap by over 1 eV. It makes those of iron(III)'s and chromium(III)'s oxides too wide, and those of manganese(II)'s compounds too narrow.", "Nothing tests how far the two crystals would react in time, or whether this interface could be grown. Other faces, endings or oxygen contents can give very different values."], "substrate": {"formula": "SrHfO3", "space_group": "Pnma", "lattice_lengths_A": [5.779, 8.146, 5.761], "face": "(010)", "cells_in_the_ending": 1, "outer_planes_before_relaxing": "Hf₂O₂, O₂ at 0.6 Å, Sr₂O₂ at 2.3 Å", "on_the_relaxed_bare_face": "each element's outermost atom lies at a depth of 0.0 Å for O, 0.3 Å for Hf and 2.1 Å for Sr", "hse06_gap_eV": 5.74, "r2scan_rvv10_gap_without_spin_orbit_coupling_eV": 4.77, "spin_orbit_coupling_included": true, "bare_ionisation_energy_eV": 6.81, "bare_electron_affinity_eV": 1.07}, "film": {"formula": "NiO", "space_group": "Fm-3m", "lattice_lengths_A": [4.149, 4.149, 4.149], "face": "(100)", "cells_in_the_ending": 1, "outer_planes_before_relaxing": "Ni₂O₂, Ni₂O₂ at 2.1 Å", "on_the_relaxed_bare_face": "each element's outermost atom lies at a depth of 0.0 Å for O and 0.0 Å for Ni", "space_group_note": "The group is that without the spins. The cell was relaxed in a magnetic order of lower symmetry.", "note": "The lattice lengths are the unstrained crystal's, and the bare levels the strained film's.", "hse06_gap_eV": 4.63, "r2scan_rvv10_gap_without_spin_orbit_coupling_eV": 2.4, "spin_orbit_coupling_included": false, "bare_ionisation_energy_eV": 6.02, "bare_electron_affinity_eV": 1.39}, "fit": "2 cells of NiO(100) on 1 of SrHfO₃(010), with [01-1] along [001], in 33.3 Å² and 122 atoms; the film is strained by −1.6% and −1.7% in the plane and +1.1% along its normal", "values": {"valence_offset_eV": 1.11, "conduction_offset_eV": 0.0, "work_of_separation_J_per_m2": 2.29, "shortest_distance_across_A": 2.09, "interface_dipole_eV": 0.33, "alignment": "between types I and II, as the two conduction edges are nearly level"}, "standard_errors": {}, "definitions": {"valence_offset_eV": "The film's valence edge less the substrate's.", "conduction_offset_eV": "The film's conduction edge less the substrate's.", "work_of_separation_J_per_m2": "The energy to part the interface into two relaxed slabs, with the film still strained.", "shortest_distance_across_A": "The shortest distance between an atom of the substrate and one of the film.", "interface_dipole_eV": "How far joining raises the film's levels against the substrate's, from where a common vacuum level puts them."}, "search": ["the learned potential PET-MAD, with D3's dispersion, relaxed 32 placings of 2 pairs of endings, and has a work of separation of 2.11 J/m² for this one", "SrHfO₃ ends, before relaxing and in one cell of its face, in Hf₂O₂, O₂ at 0.6 Å, Sr₂O₂ at 2.3 Å", "NiO ends, before relaxing and in one cell of its face, in Ni₂O₂, Ni₂O₂ at 2.1 Å", "the potential has no spin, and was given Mg in place of Ni"], "other_endings": ["in the same DFT with SrHfO₃ ending in Sr₂O₂, Hf₂O₂ at 1.9 Å, O₂ at 2.3 Å, which ranks 1.18 J/m² behind: valence offset +1.15 eV, conduction offset +0.03 eV, dipole +1.90 eV and work of separation 1.11 J/m², with a bare ionisation energy of 5.27 eV for SrHfO₃ and Ni–O nearest across (its joined cell's furthest atom, of Ni, moved 0.37 Å)"], "bonding": "shortest distance across 2.09 Å (Ni–O, the film's atom first); contacts within 1.17 times their covalent radii and 0.7 Å of both atoms' shortest: Ni–O 6.0 per nm² at 2.09 Å, O–Hf 6.0 per nm² at 2.19 Å", "magnetism": ["bulk NiO is antiferromagnetic, with 1.6 µB on Ni, which came lowest from 3 collinear starts in VASP's r²SCAN before it was relaxed, by 170 meV for each magnetic atom; longer and non-collinear orders weren't tried, and the real crystal's may differ", "in our DFT code's spheres, which differ from VASP's, its magnetic atoms nearest the interface have 1.6 µB on Ni, against 1.5 µB on Ni at the bare face; inside the slab they have 1.6 µB on Ni", "NiO's cells are counted as magnetic ones, and its slab's moments needn't cancel", "with spins started as in the bulk, the joined cell has 0.0 µB, and its parts 0.0"], "moments_of_the_structures_atoms_bohr_magnetons": [0.0, 0.0, -0.0, -0.0, -0.0, -0.0, 0.0, 0.0, -0.0, -0.0, 0.0, 0.0, -0.0, -0.0, -0.0, -0.0, 0.0, 0.0, -0.0, -0.0, 0.0, 0.0, -0.0, 0.0, -0.0, -0.0, 0.0, -0.0, -0.0, -0.0, -0.0, 0.0, -0.0, 0.0, 0.0, 0.0, -0.0, 0.0, -0.0, -0.0, 0.0, 0.0, -0.0, 0.0, 0.04, 0.04, 0.0, -0.0, -0.05, -0.05, 1.55, 0.06, -1.55, -0.06, 1.56, -0.03, -1.56, 0.03, 1.55, -0.0, -1.55, 0.0, 1.56, -0.0, -1.56, 0.0, 1.56, 0.0, -1.56, 0.0, 1.55, 0.0, -1.56, -0.0, 1.56, -0.01, -1.55, -0.01, 1.55, 0.02, -1.57, -0.0, 1.55, -0.04, -1.57, 0.07, 1.55, 0.06, -1.55, -0.06, 1.56, -0.03, -1.56, 0.03, 1.55, -0.0, -1.55, 0.0, 1.56, -0.0, -1.56, 0.0, 1.56, -0.0, -1.56, -0.0, 1.56, 0.0, -1.55, -0.0, 1.56, 0.01, -1.55, 0.01, 1.57, 0.02, -1.55, -0.0, 1.55, -0.07, -1.57, 0.03], "structure": {"cell_A": [[5.761, 0.0, 0.0], [0.0, 5.779, 0.0], [0.0, 0.0, 51.2]], "symbols": "Sr Sr O O O O Hf Hf O O Sr Sr O O O O Hf Hf O O Sr Sr O O O O Hf Hf O O Sr Sr O O O O Hf Hf O O Sr Sr O O O O Hf Hf O O Ni O Ni O Ni O Ni O Ni O Ni O Ni O Ni O Ni O Ni O Ni O Ni O Ni O Ni O Ni O Ni O Ni O Ni O Ni O Ni O Ni O Ni O Ni O Ni O Ni O Ni O Ni O Ni O Ni O Ni O Ni O Ni O Ni O Ni O Ni O Ni O", "substrate_atoms": 50, "positions_from_the_learned_potential_A": [[3.0, 0.22, 6.95], [5.65, 3.11, 6.95], [3.24, 2.73, 6.81], [5.4, 5.62, 6.81], [1.18, 1.71, 8.57], [1.71, 4.6, 8.57], [0.01, 0.02, 8.8], [2.87, 2.91, 8.8], [4.58, 4.08, 9.09], [4.07, 1.19, 9.09], [2.9, 5.63, 10.9], [5.74, 2.74, 10.9], [2.5, 2.99, 10.89], [0.39, 0.1, 10.89], [4.14, 1.26, 12.63], [4.5, 4.15, 12.63], [2.88, 2.89, 12.92], [0.0, 0.0, 12.92], [1.62, 4.52, 13.21], [1.26, 1.63, 13.21], [2.85, 0.14, 14.95], [0.03, 3.03, 14.95], [3.27, 2.81, 14.95], [5.37, 5.7, 14.95], [1.26, 1.63, 16.7], [1.62, 4.52, 16.7], [0.0, 0.0, 16.99], [2.88, 2.89, 16.99], [4.5, 4.15, 17.28], [4.14, 1.26, 17.28], [2.91, 5.64, 19.03], [5.73, 2.75, 19.03], [2.49, 2.97, 19.03], [0.39, 0.08, 19.03], [4.1, 1.22, 20.82], [4.54, 4.11, 20.82], [2.86, 2.88, 21.04], [0.02, 5.76, 21.04], [1.67, 4.56, 21.36], [1.21, 1.67, 21.36], [2.88, 0.08, 23.18], [0.0, 2.97, 23.18], [3.2, 2.83, 23.1], [5.44, 5.72, 23.1], [1.43, 1.46, 25.03], [1.45, 4.35, 25.03], [5.73, 0.02, 25.08], [2.91, 2.91, 25.08], [4.34, 4.33, 25.29], [4.3, 1.44, 25.29], [1.43, 1.45, 44.38], [2.87, 2.9, 44.39], [4.31, 1.45, 44.38], [5.75, 2.9, 44.39], [2.87, 2.9, 42.26], [4.31, 1.45, 42.24], [5.75, 2.9, 42.26], [1.43, 1.45, 42.24], [4.31, 1.45, 40.14], [5.75, 2.9, 40.12], [1.43, 1.45, 40.14], [2.87, 2.9, 40.12], [5.76, 2.9, 38.01], [1.43, 1.45, 38.01], [2.88, 2.9, 38.01], [4.32, 1.45, 38.01], [1.44, 1.45, 35.91], [2.88, 2.9, 35.91], [4.32, 1.45, 35.91], [5.76, 2.9, 35.91], [2.89, 2.9, 33.82], [4.33, 1.45, 33.82], [0.0, 2.9, 33.82], [1.44, 1.45, 33.82], [4.32, 1.45, 31.69], [0.0, 2.9, 31.71], [1.44, 1.45, 31.69], [2.88, 2.9, 31.7], [0.0, 2.9, 29.56], [1.44, 1.45, 29.58], [2.88, 2.9, 29.59], [4.32, 1.45, 29.58], [1.44, 1.45, 27.42], [2.86, 2.9, 27.3], [4.32, 1.45, 27.39], [0.01, 2.9, 27.56], [1.43, 4.34, 44.38], [2.87, 0.01, 44.39], [4.31, 4.34, 44.38], [5.75, 0.01, 44.39], [2.87, 0.01, 42.26], [4.31, 4.34, 42.24], [5.75, 0.01, 42.26], [1.43, 4.34, 42.24], [4.31, 4.34, 40.14], [5.75, 0.01, 40.12], [1.43, 4.34, 40.14], [2.87, 0.01, 40.12], [5.76, 0.01, 38.01], [1.43, 4.34, 38.01], [2.88, 0.01, 38.01], [4.32, 4.34, 38.01], [1.44, 4.34, 35.91], [2.88, 0.01, 35.91], [4.32, 4.34, 35.91], [5.76, 0.01, 35.91], [2.89, 0.01, 33.82], [4.33, 4.34, 33.82], [0.0, 0.01, 33.82], [1.44, 4.34, 33.82], [4.32, 4.34, 31.69], [0.0, 0.01, 31.7], [1.44, 4.34, 31.69], [2.88, 0.01, 31.71], [0.0, 0.01, 29.59], [1.44, 4.34, 29.58], [2.88, 0.01, 29.56], [4.32, 4.34, 29.58], [1.44, 4.34, 27.42], [2.87, 0.01, 27.55], [4.32, 4.34, 27.39], [0.02, 0.01, 27.3]], "relaxed_positions_A": [[3.0, 0.22, 6.95], [5.65, 3.11, 6.95], [3.24, 2.73, 6.81], [5.4, 5.62, 6.81], [1.18, 1.71, 8.57], [1.71, 4.6, 8.57], [0.01, 0.02, 8.8], [2.87, 2.91, 8.8], [4.58, 4.08, 9.09], [4.07, 1.19, 9.09], [2.9, 5.63, 10.9], [5.74, 2.74, 10.9], [2.5, 2.99, 10.89], [0.39, 0.1, 10.89], [4.14, 1.26, 12.63], [4.5, 4.15, 12.63], [2.88, 2.89, 12.92], [0.0, 0.0, 12.92], [1.62, 4.52, 13.21], [1.26, 1.63, 13.21], [2.85, 0.14, 14.95], [0.03, 3.03, 14.95], [3.27, 2.81, 14.95], [5.37, 5.7, 14.95], [1.26, 1.63, 16.7], [1.62, 4.52, 16.7], [0.0, 0.0, 16.99], [2.88, 2.89, 16.99], [4.5, 4.15, 17.28], [4.14, 1.26, 17.28], [2.91, 5.64, 19.03], [5.73, 2.75, 19.03], [2.49, 2.97, 19.03], [0.39, 0.08, 19.03], [4.11, 1.24, 20.82], [4.54, 4.12, 20.82], [2.86, 2.88, 21.07], [0.02, 5.77, 21.07], [1.68, 4.58, 21.35], [1.2, 1.69, 21.35], [2.89, 0.06, 23.23], [-0.0, 2.95, 23.23], [3.18, 2.85, 23.13], [5.46, 5.74, 23.13], [1.44, 1.46, 25.02], [1.45, 4.35, 25.02], [5.75, 0.02, 25.14], [2.9, 2.91, 25.14], [4.33, 4.34, 25.26], [4.32, 1.45, 25.26], [1.41, 1.45, 44.25], [2.85, 2.9, 44.26], [4.3, 1.45, 44.25], [5.74, 2.9, 44.26], [2.85, 2.9, 42.13], [4.3, 1.45, 42.11], [5.74, 2.9, 42.13], [1.41, 1.45, 42.11], [4.3, 1.45, 40.0], [5.74, 2.9, 39.98], [1.42, 1.45, 40.0], [2.86, 2.9, 39.98], [5.74, 2.9, 37.87], [1.42, 1.45, 37.87], [2.86, 2.9, 37.87], [4.3, 1.45, 37.87], [1.42, 1.45, 35.78], [2.86, 2.9, 35.78], [4.3, 1.45, 35.78], [5.74, 2.9, 35.78], [2.87, 2.9, 33.68], [4.31, 1.45, 33.68], [-0.01, 2.9, 33.68], [1.43, 1.45, 33.68], [4.32, 1.45, 31.58], [-0.0, 2.9, 31.59], [1.44, 1.45, 31.58], [2.87, 2.9, 31.58], [0.0, 2.9, 29.49], [1.44, 1.45, 29.47], [2.88, 2.9, 29.49], [4.32, 1.45, 29.47], [1.45, 1.45, 27.35], [2.87, 2.9, 27.33], [4.33, 1.45, 27.35], [0.02, 2.9, 27.48], [1.41, 4.34, 44.25], [2.85, 0.01, 44.26], [4.3, 4.34, 44.25], [5.74, 0.01, 44.26], [2.85, 0.01, 42.13], [4.3, 4.34, 42.11], [5.74, 0.01, 42.13], [1.41, 4.34, 42.11], [4.3, 4.34, 40.0], [5.74, 0.01, 39.98], [1.42, 4.34, 40.0], [2.86, 0.01, 39.98], [5.74, 0.01, 37.87], [1.42, 4.34, 37.87], [2.86, 0.01, 37.87], [4.3, 4.34, 37.87], [1.42, 4.34, 35.78], [2.86, 0.01, 35.78], [4.3, 4.34, 35.78], [5.74, 0.01, 35.78], [2.87, 0.01, 33.68], [4.31, 4.34, 33.68], [-0.01, 0.01, 33.68], [1.43, 4.34, 33.68], [4.32, 4.34, 31.58], [-0.0, 0.01, 31.58], [1.44, 4.34, 31.58], [2.88, 0.01, 31.59], [0.0, 0.01, 29.49], [1.44, 4.34, 29.47], [2.88, 0.01, 29.48], [4.32, 4.34, 29.47], [1.45, 4.34, 27.35], [2.88, 0.01, 27.48], [4.33, 4.34, 27.35], [0.03, 0.01, 27.33]], "largest_force_eV_per_A": 0.046}, "run_times": ["structure search with the learned potential PET-MAD and D3 (122 atoms): 291 s on 16 vCPUs (Intel Xeon).", "r²SCAN+rVV10 potentials and edges of a bulk crystal in our DFT code, 2 runs (4 to 20 atoms): 7 to 13 s each on 16 vCPUs (AMD EPYC).", "HSE06 band edges of a bulk crystal in our DFT code (20 atoms): 32 s on 60 vCPUs (AMD EPYC).", "HSE06 band edges of a bulk crystal in our DFT code (4 atoms): 9 s on 16 vCPUs (AMD EPYC).", "r²SCAN+rVV10 relaxation of a slab in our DFT code, 5 runs (50 to 122 atoms): 76 to 2,178 s each on 16 vCPUs (AMD EPYC, Intel Xeon).", "r²SCAN+rVV10 single point of a slab in our DFT code, 5 runs (50 to 122 atoms): 28 to 660 s each on 16 vCPUs (AMD EPYC, Intel Xeon)."]}